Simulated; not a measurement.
{"formula": "Ba2BiO4", "space_group": "P1", "property": "elastic stiffness", "method": {"name": "r²SCAN, from the stresses under strains of about 1% with the atoms relaxed, at 0 K", "program": "dft", "known_error": "In our tests of r²SCAN on semiconductors and insulators without moments, the bulk modulus was typically 6% from the measured one (167 crystals), and the shear modulus 4%, mostly too high (57)."}, "notes": ["The constants are the independent ones, in Voigt's notation, with x along a and y in the plane of a and b.", "The first three moduli are a polycrystal's, as Hill's means of Reuss's and Voigt's bounds, and they give the sound speeds and the Debye temperature. The hydrostatic bulk modulus is a single crystal's, in the limit of zero pressure. The minimum conductivity is Cahill's estimate of what vibrations alone would carry in the same solid fully disordered, at high temperature, and isn't the crystal's.", "An elastically stable crystal can still have unstable vibrations.", "The values leave out spin–orbit coupling."], "caution": "The crystal's structure or ground state is in some doubt; see the notes after the results.", "structure": {"cell": {"a": 6.223, "b": 6.202, "c": 14.113, "alpha": 102.58, "beta": 102.72, "gamma": 90.15}, "sites": [["Ba", "1a", 0, 0, 0], ["Ba", "1a", 0.0765, 0.5949, 0.2049], ["Ba", "1a", 0.2571, 0.7192, 0.4988], ["Ba", "1a", 0.3608, 0.33, 0.7046], ["Ba", "1a", 0.4715, 0.4784, 0.9981], ["Ba", "1a", 0.6008, 0.0655, 0.2035], ["Ba", "1a", 0.7262, 0.2461, 0.4979], ["Ba", "1a", 0.8286, 0.8477, 0.7054], ["Bi", "1a", 0.1631, 0.1576, 0.3516], ["Bi", "1a", 0.413, 0.9102, 0.8515], ["Bi", "1a", 0.6667, 0.6575, 0.3515], ["Bi", "1a", 0.916, 0.408, 0.8518], ["O", "1a", 0.0535, 0.4441, 0.023], ["O", "1a", 0.0491, 0.0437, 0.1922], ["O", "1a", 0.1678, 0.1463, 0.8376], ["O", "1a", 0.1688, 0.6629, 0.84], ["O", "1a", 0.2688, 0.275, 0.5112], ["O", "1a", 0.3658, 0.8406, 0.6916], ["O", "1a", 0.3941, 0.3863, 0.3307], ["O", "1a", 0.4061, 0.9184, 0.3534], ["O", "1a", 0.4531, -0.003, 0.0111], ["O", "1a", 0.63, 0.6256, 0.1806], ["O", "1a", 0.6601, 0.1586, 0.8648], ["O", "1a", 0.6593, 0.6765, 0.8617], ["O", "1a", 0.7124, 0.6956, 0.5205], ["O", "1a", 0.7844, 0.2838, 0.683], ["O", "1a", 0.9218, 0.398, 0.3492], ["O", "1a", 0.9362, 0.9281, 0.3752]], "relaxed_in": "r²SCAN", "starting_structure": "a guess, made by putting other elements into another crystal's structure, and relaxing or resizing it with learned potentials"}, "values": {"bulk_modulus_GPa": 89.8, "shear_modulus_GPa": 39.9, "young_modulus_GPa": 104, "poisson_ratio": 0.31, "elastically_stable": true, "elastic_constants_GPa": {"C11": 124, "C12": 68.4, "C13": 63.9, "C22": 128, "C23": 66.0, "C33": 164, "C44": 38.5, "C55": 38.9, "C66": 53.7, "C14": 0.5, "C15": 0.0, "C16": 0.6, "C24": 0.1, "C25": -0.2, "C26": -0.1, "C34": 0.9, "C35": -0.3, "C36": -0.8, "C45": -0.6, "C46": 1.6, "C56": 1.2}, "density_g_per_cm3": 7.02, "hydrostatic_bulk_modulus_GPa": 89.2, "bulk_modulus_bounds_GPa": [89.2, 90.3], "shear_modulus_bounds_GPa": [39.0, 40.7], "universal_anisotropy_index": 0.24, "bulk_over_shear_modulus": 2.25, "young_moduli_along_x_y_z_GPa": [81.0, 83.3, 120], "linear_compressibilities_along_x_y_z_per_TPa": [4.44, 4.01, 2.76], "longitudinal_sound_speed_km_per_s": 4.51, "transverse_sound_speed_km_per_s": 2.38, "mean_sound_speed_km_per_s": 2.66, "debye_temperature_K": 300, "minimum_lattice_thermal_conductivity_W_per_m_K": 0.74}, "ground_state": {"method": "r²SCAN", "program": "dft", "energy_above_hull_meV_per_atom": 0, "magnetic_order": "none"}, "notes_on_the_results": {"notes": ["The remaining notes are on the crystal's structure and ground state.", "In r²SCAN, a gap as narrow as this crystal's is often half the real one, or less."]}, "run_times": {"this_property": ["r²SCAN relaxation in a fixed cell for the elastic constants, 13 runs (28 atoms, 360 k-points): from 10 min (5 steps) to 24 min (11 steps) on 16 vCPUs (AMD EPYC), summing to 4.0 h.", "r²SCAN single point for the elastic constants (28 atoms, 360 k-points): 2.1 min on 16 vCPUs (AMD EPYC).", "Together these used 65 vCPU-hours."]}}